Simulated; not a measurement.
{"formula": "LiTaO2F2", "space_group": "P2_1/c", "property": "Bader charges", "method": {"name": "r²SCAN, with Bader's analysis of the density", "program": "our DFT code", "known_error": "In our tests on over 100 crystals, our DFT code's and VASP's mean charges of an element differed by 0.01 e in the median, and by about 0.3 e at most, in perchlorates, where our DFT code's match a calculation with all the electrons."}, "notes": ["A Bader charge is not an oxidation state: in a salt it's usually smaller, and in an alloy it also counts how the atoms share the space.", "Our own script averages the atoms' charges, and gives any maximum of the density on a bond between two like atoms of a non-metal or metalloid to those atoms.", "The values leave out spin–orbit coupling.", "The remaining notes are on the crystal's structure and ground state.", "In a wide-gap oxide of Ti, V, Nb, Ta, Mo or W, the gap in r²SCAN is typically 0 to 15% below the measured edge of absorption, by our tests."], "values": {"mean_charges_e": {"Li": 0.92, "Ta": 3.12, "O": -1.23, "F": -0.79}, "mean_basin_volumes_Å3": {"Li": 3.2, "Ta": 8.9, "O": 13.9, "F": 14.0}}, "structure": {"cell": {"a": 7.539, "b": 5.056, "c": 7.286, "beta": 102.2}, "sites": [["Li", "4e", 0.146, 0.2302, 0.3408], ["Ta", "4e", 0.3308, 0.7366, 0.1774], ["O", "4e", 0.3004, 0.6131, 0.9294], ["O", "4e", 0.4465, 0.0739, 0.8001], ["F", "4e", 0.0906, 0.5693, 0.1923], ["F", "4e", 0.1889, 0.0634, 0.0844]], "relaxed_in": "r²SCAN", "starting_structure": "a guess, made by putting other elements into another crystal's structure, and relaxing or resizing it with learned potentials"}, "ground_state": {"method": "r²SCAN", "program": "our DFT code", "energy_above_hull_meV_per_atom": 7, "magnetic_order": "none"}, "run_times": {"this_property": ["Our DFT code, r²SCAN single point with Bader charges (24 atoms, 150 k-points): 14 s on 16 vCPUs (Intel Xeon)."]}}